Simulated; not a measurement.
{"material": "I4/mmm Gd₂BiO₂(001) on I4/mmm Sr₄P₂O(001)", "family": "metals on semiconductors and insulators", "design": {"substrate": "Sr4P2O", "film": "Gd2BiO2", "fit": 1}, "method": "One abrupt interface between two stoichiometric slabs in vacuum, at 0 K, with the film strained to the substrate. Indices are on the axes of each space group's standard setting. Each crystal was relaxed beforehand in r²SCAN+rVV10 in VASP. The learned potential PET-MAD ranked its faces and endings, and with D3 chose the arrangement, and but for magnetic metals and some other magnets set the film's thinning and inner displacements and each slab's far face, which DFT holds as they are. r²SCAN+rVV10 in our DFT code (PAW, 480 eV, dipole correction) relaxed up to 6 Å on each side of the interface, and the same atoms of each slab alone, for up to three pairs of endings. The values are those of the pair with the highest work of separation less the cost of its two cuts, which is the potential's less what the bare slabs gain in DFT. Band edges are those of the unstrained bulk crystals in HSE06, plus any spin–orbit shift from r²SCAN in VASP, lined up by the atoms' potentials in each slab's middle, and followed to the interface along any field there.", "check_against_measurements": {"summary": "The barriers were compared with published measurements on 249 pairs, whatever face was measured and with a pair's two barriers related by its measured gap, and were 0.45 eV off for electrons and 0.53 for holes (root mean square), with the largest misses on wide gaps. Their differences between two substrates under one metal beat predicting none, though for electrons only narrowly without the gaps of over 5 eV, but those between two metals on one substrate didn't: they were 0.44 eV off against 0.38, though 70% of those measured at 0.2 eV or more had the right sign. The works were compared with those of 62 pairs, mostly from liquid drops on ceramics or glass and then raised by 28% (the median by which the solid metals' calculated surface energies exceed their liquids' measured surface tensions), and were 0.76 J/m² too high on average, most of all on nitrides, SiC and diamond, and their differences were worse than predicting none (1.04 against 0.54 J/m²). The dipole is unchecked. Where two metals' barriers were calculated to differ by 0.65 eV or more, the measured difference was typically a third of that, so a ranking of metals is the calculation's, and may not hold in real contacts. The 25 electron barriers that were calculated at 0.6 eV or less, with 1.5 eV or more for holes, were 0.5 eV too low on average. About a fifth of the library was added after this comparison: most of its magnets, ordered alloys and semimetals, every crystal of over 24 atoms, and those with Pr, Nd or a noble gas. Eleven electron barriers with those metals, seven of them Cr's, were then 0.77 eV off, or 0.43 without Cr on BN, which was 2.2 eV too low. Three more were stopped unfinished.", "properties": {"electron barrier": {"bar": "missed, with an error in a change of substrate of 0.63 eV, against a bar of 0.40 and 1.31 for predicting no change", "least_change_taken_as_resolved": "0.65 eV"}, "hole barrier": {"bar": "missed, with an error in a change of substrate of 0.80 eV, against a bar of 0.40 and 1.71 for predicting no change", "least_change_taken_as_resolved": "0.8 eV"}}, "failed": {"a barrier's change between two metals on one substrate": "an error of 0.44 eV, against a bar of 0.40 and 0.38 for predicting no change", "work of separation": "an error in a change of 1.04 J/m², against a bar of 0.45 and 0.54 for predicting no change"}}, "known_limit": "Against measurements of liquid metals on crystals with a gap, this method's works of separation did worse than predicting no change. They are those of ideal, clean faces, and can be many times the measured ones, above all on diamond, SiC and nitrides. Where our DFT code holds a lanthanide's 4f shell in the core, it uses pslibrary's PAW files with an added f projector. That projector was set by agreement with VASP, so a repeat in VASP isn't wholly independent. Our DFT code often warns that a k-mesh, which is shifted off Γ, lacks the crystal's symmetry. For 107 bulk crystals with that warning, the HSE06 gaps were within 0.1 eV of VASP's. Its effect on the slabs is untested.", "warnings": ["The 4f electrons of Gd are held in the core, as for a trivalent atom, by pslibrary's PAW files with an added f projector that was set by agreement with VASP.", "Nothing tests how far the two crystals would react in time, or whether this interface could be grown. Other faces, endings or oxygen contents can give very different values."], "substrate": {"formula": "Sr4P2O", "space_group": "I4/mmm", "lattice_lengths_A": [4.796, 4.796, 15.947], "face": "(001)", "cells_in_the_ending": 1, "outer_planes_before_relaxing": "Sr, P at 0.6 Å, Sr₂O at 2.8 Å", "on_the_relaxed_bare_face": "each element's outermost atom lies at a depth of 0.0 Å for Sr, 0.6 Å for P and 2.6 Å for O", "hse06_gap_eV": 1.91, "r2scan_rvv10_gap_without_spin_orbit_coupling_eV": 1.52, "spin_orbit_coupling_included": true, "bare_ionisation_energy_eV": 3.77, "bare_electron_affinity_eV": 1.86}, "film": {"formula": "Gd2BiO2", "space_group": "I4/mmm", "lattice_lengths_A": [3.882, 3.882, 13.511], "face": "(001)", "cells_in_the_ending": 1, "outer_planes_before_relaxing": "Bi, Gd at 2.3 Å", "on_the_relaxed_bare_face": "each element's outermost atom lies at a depth of 0.0 Å for Bi, 2.5 Å for Gd and 3.7 Å for O", "note": "The lattice lengths are the unstrained crystal's, and the bare levels the strained film's.", "bare_work_function_eV": 4.87}, "fit": "8 cells of Gd₂BiO₂(001) on 5 of Sr₄P₂O(001), with [110] along [2-10], in 115.0 Å² and 185 atoms; the film is strained by −2.3% and −2.3% in the plane and +1.4% along its normal", "values": {"electron_barrier_eV": 1.23, "hole_barrier_eV": 0.68, "work_of_separation_J_per_m2": 0.77, "shortest_distance_across_A": 2.7, "interface_dipole_eV": 1.78}, "standard_errors": {}, "definitions": {"electron_barrier_eV": "The substrate's conduction edge less the Fermi level.", "hole_barrier_eV": "The Fermi level less the substrate's valence edge.", "work_of_separation_J_per_m2": "The energy to part the interface into two relaxed slabs, with the film still strained.", "shortest_distance_across_A": "The shortest distance between an atom of the substrate and one of the film.", "interface_dipole_eV": "How far joining raises the film's levels against the substrate's, from where a common vacuum level puts them."}, "search": ["the learned potential PET-MAD, with D3's dispersion, relaxed 32 placings of 2 pairs of endings, and has a work of separation of 0.85 J/m² for this one", "Sr₄P₂O ends, before relaxing and in one cell of its face, in Sr, P at 0.6 Å, Sr₂O at 2.8 Å", "Gd₂BiO₂ ends, before relaxing and in one cell of its face, in Bi, Gd at 2.3 Å", "the potential has no spin, and was given Y in place of Gd"], "other_endings": ["in the same DFT with Gd₂BiO₂ ending in Gd, O₂ at 1.1 Å, Gd at 2.3 Å, which ranks 0.29 J/m² behind: electron barrier 0.50 eV, hole barrier 1.40 eV, dipole +1.72 eV and work of separation 0.54 J/m², with a bare work function of 4.08 eV for Gd₂BiO₂ and Gd–Sr nearest across (its joined cell's furthest atom, of Sr, moved 0.35 Å; less sure, for an unsettled relaxation)"], "bonding": "shortest distance across 2.70 Å (Bi–P, the film's atom first); contacts within 1.17 times their covalent radii and 0.7 Å of both atoms' shortest: Bi–P 1.7 per nm² at 2.70 Å, Bi–Sr 8.7 per nm² at 3.23–3.85 Å", "structure": {"cell_A": [[4.796, 9.592, 0.0], [-9.592, 4.796, 0.0], [0.0, 0.0, 50.4]], "symbols": "Sr P Sr Sr O P Sr Sr P Sr Sr O P Sr Sr P Sr Sr O P Sr Sr P Sr Sr O P Sr Sr P Sr Sr O P Sr Sr P Sr Sr O P Sr Sr P Sr Sr O P Sr Sr P Sr Sr O P Sr Sr P Sr Sr O P Sr Sr P Sr Sr O P Sr Sr P Sr Sr O P Sr Sr P Sr Sr O P Sr Sr P Sr Sr O P Sr Sr P Sr Sr O P Sr Sr P Sr Sr O P Sr Gd O O Gd Bi Gd O O Gd Bi Gd O O Gd Bi Gd O O Gd Bi Gd O O Gd Bi Gd O O Gd Bi Gd O O Gd Bi Gd O O Gd Bi Gd O O Gd Bi Gd O O Gd Bi Gd O O Gd Bi Gd O O Gd Bi Gd O O Gd Bi Gd O O Gd Bi Gd O O Gd Bi Gd O O Gd Bi", "substrate_atoms": 105, "positions_from_the_learned_potential_A": [[-4.79, 4.81, 7.45], [-2.4, 7.19, 8.02], [-2.4, 4.8, 10.16], [-4.8, 7.19, 10.17], [-4.8, 4.79, 10.04], [-2.4, 7.19, 12.37], [-4.8, 4.8, 13.01], [-2.4, 7.19, 15.4], [-0.0, 9.59, 16.04], [-4.8, 7.19, 18.19], [-2.4, 4.8, 18.19], [-2.4, 7.19, 18.19], [-4.8, 4.8, 20.35], [-2.4, 7.19, 20.98], [-4.8, 4.8, 23.37], [-2.4, 7.19, 24.01], [-2.4, 4.8, 26.2], [-4.82, 7.2, 26.22], [-4.75, 4.8, 25.91], [-2.38, 7.14, 28.42], [0.05, 9.55, 29.06], [-4.79, 9.6, 7.45], [-2.4, 11.98, 8.02], [-2.4, 9.59, 10.16], [-4.8, 11.99, 10.17], [-4.8, 9.59, 10.04], [-2.4, 11.99, 12.37], [-4.8, 9.59, 13.01], [-2.4, 11.99, 15.4], [-4.8, 4.8, 16.04], [-4.8, 11.99, 18.19], [-2.4, 9.59, 18.19], [-2.4, 11.99, 18.19], [-4.8, 9.59, 20.35], [-2.4, 11.99, 20.98], [-4.8, 9.59, 23.37], [-2.4, 11.99, 24.01], [-2.43, 9.66, 26.31], [-4.79, 12.0, 26.29], [-4.8, 9.59, 26.0], [-2.28, 12.15, 28.21], [-4.89, 4.55, 29.25], [0.0, 0.01, 7.45], [-7.2, 7.19, 8.02], [-7.2, 4.8, 10.16], [-0.0, 2.4, 10.17], [4.8, 9.59, 10.04], [-7.19, 7.19, 12.37], [-9.59, 4.8, 13.01], [-7.19, 7.19, 15.4], [-4.8, 9.59, 16.04], [0.0, 2.4, 18.19], [-7.19, 4.8, 18.19], [-7.19, 7.19, 18.19], [-9.59, 4.8, 20.35], [-7.19, 7.19, 20.98], [-9.59, 4.8, 23.37], [-7.19, 7.19, 24.01], [-7.17, 4.81, 26.06], [0.02, 2.39, 26.22], [-9.59, 4.8, 25.92], [-7.2, 7.21, 28.15], [-5.51, 9.56, 29.22], [0.0, 4.81, 7.45], [2.39, 7.19, 8.02], [2.4, 4.8, 10.16], [-0.0, 7.19, 10.17], [-0.0, 4.79, 10.04], [2.4, 7.19, 12.37], [0.0, 4.8, 13.01], [2.4, 7.19, 15.4], [4.8, 9.59, 16.04], [0.0, 7.19, 18.19], [-7.19, 9.59, 18.19], [2.4, 7.19, 18.19], [0.0, 4.8, 20.35], [2.4, 7.19, 20.98], [0.0, 4.8, 23.37], [2.4, 7.19, 24.01], [2.38, 4.79, 26.05], [0.02, 7.18, 26.13], [-0.04, 4.78, 25.91], [2.28, 7.04, 28.2], [-8.78, 4.86, 29.32], [0.0, 9.6, 7.45], [-2.4, 2.39, 8.02], [2.4, 9.59, 10.16], [-0.0, 11.99, 10.17], [-0.0, 9.59, 10.04], [-2.4, 2.4, 12.37], [0.0, 9.59, 13.01], [-2.4, 2.4, 15.4], [-0.0, 4.8, 16.04], [-4.8, 2.4, 18.19], [2.4, 9.59, 18.19], [-2.4, 2.4, 18.19], [0.0, 9.59, 20.35], [-2.4, 2.4, 20.98], [0.0, 9.59, 23.37], [-2.4, 2.4, 24.01], [2.44, 9.52, 26.28], [-0.03, 11.99, 26.14], [0.01, 9.59, 26.28], [-2.41, 2.44, 28.43], [0.15, 4.98, 29.23], [-5.4, 7.75, 42.95], [-3.6, 8.35, 41.93], [-4.8, 5.95, 41.93], [-3.0, 6.55, 40.7], [-5.4, 7.75, 38.6], [1.79, 4.13, 36.41], [-4.79, 5.96, 35.25], [-3.57, 8.34, 35.26], [-5.42, 7.78, 34.14], [1.86, 3.97, 31.92], [-3.0, 12.54, 42.95], [-6.0, 3.55, 41.93], [-2.4, 10.75, 41.93], [-0.6, 11.35, 40.7], [-3.0, 12.54, 38.6], [4.18, 8.94, 36.39], [-2.38, 10.78, 35.3], [-6.0, 3.57, 35.3], [-2.99, 12.57, 34.14], [3.75, 9.01, 31.88], [-4.2, 4.15, 42.95], [-2.4, 4.75, 41.93], [-3.6, 2.35, 41.93], [-1.8, 2.95, 40.7], [-4.2, 4.15, 38.6], [-6.59, 5.37, 36.41], [-3.62, 2.37, 35.24], [-2.4, 4.75, 35.08], [-4.29, 4.14, 34.11], [-6.6, 5.52, 31.95], [-0.6, 5.35, 42.95], [1.2, 5.95, 41.93], [0.0, 3.55, 41.93], [1.8, 4.15, 40.7], [-0.6, 5.35, 38.6], [-2.98, 6.52, 36.34], [-0.01, 3.54, 35.24], [1.21, 5.93, 35.3], [-0.51, 5.35, 34.1], [-2.72, 7.11, 31.13], [-1.8, 8.95, 42.95], [-0.0, 9.55, 41.93], [-1.2, 7.15, 41.93], [0.6, 7.75, 40.7], [-1.8, 8.95, 38.6], [-4.18, 10.15, 36.39], [-1.18, 7.12, 35.24], [-0.0, 9.54, 35.36], [-1.76, 8.99, 34.17], [-3.77, 10.09, 31.88], [1.8, 10.15, 42.95], [-1.2, 1.15, 41.93], [2.4, 8.35, 41.93], [4.19, 8.95, 40.7], [1.8, 10.15, 38.6], [-0.59, 11.37, 36.43], [2.38, 8.31, 35.3], [-1.22, 1.16, 35.26], [1.75, 10.1, 34.17], [-0.47, 11.49, 31.82], [0.6, 1.75, 42.95], [-7.2, 7.15, 41.93], [-8.39, 4.75, 41.93], [-6.6, 5.35, 40.7], [0.6, 1.75, 38.6], [-1.82, 2.97, 36.33], [-8.4, 4.75, 35.31], [-7.19, 7.15, 35.3], [0.62, 1.71, 34.13], [-2.07, 2.42, 31.16], [3.0, 6.55, 42.95], [-4.8, 11.94, 41.93], [-5.99, 9.55, 41.93], [-4.2, 10.15, 40.7], [3.0, 6.55, 38.6], [0.59, 7.72, 36.42], [-5.99, 9.55, 35.31], [-4.8, 11.94, 35.24], [2.99, 6.52, 34.14], [0.44, 7.61, 31.82]], "relaxed_positions_A": [[-4.79, 4.81, 7.45], [-2.4, 7.19, 8.02], [-2.4, 4.8, 10.16], [-4.8, 7.19, 10.17], [-4.8, 4.79, 10.04], [-2.4, 7.19, 12.37], [-4.8, 4.8, 13.01], [-2.4, 7.19, 15.4], [0.0, 9.59, 16.04], [-4.8, 7.19, 18.19], [-2.4, 4.8, 18.19], [-2.4, 7.19, 18.19], [-4.8, 4.8, 20.35], [-2.4, 7.19, 20.98], [-4.8, 4.8, 23.37], [-2.4, 7.19, 24.01], [-2.4, 4.79, 26.19], [-4.83, 7.18, 26.18], [-4.76, 4.79, 26.0], [-2.44, 7.12, 28.49], [0.03, 9.56, 29.01], [-4.79, 9.6, 7.45], [-2.4, 11.98, 8.02], [-2.4, 9.59, 10.16], [-4.8, 11.99, 10.17], [-4.8, 9.59, 10.04], [-2.4, 11.99, 12.37], [-4.8, 9.59, 13.01], [-2.4, 11.99, 15.4], [-4.8, 4.8, 16.04], [-4.8, 11.99, 18.19], [-2.4, 9.59, 18.19], [-2.4, 11.99, 18.19], [-4.8, 9.59, 20.35], [-2.4, 11.99, 20.98], [-4.8, 9.59, 23.37], [-2.4, 11.99, 24.01], [-2.42, 9.65, 26.27], [-4.79, 11.99, 26.2], [-4.8, 9.58, 26.14], [-2.33, 12.11, 28.16], [-4.95, 4.63, 29.12], [0.0, 0.01, 7.45], [-7.2, 7.19, 8.02], [-7.2, 4.8, 10.16], [-0.0, 2.4, 10.17], [4.8, 9.59, 10.04], [-7.19, 7.19, 12.37], [-9.59, 4.8, 13.01], [-7.19, 7.19, 15.4], [-4.8, 9.59, 16.04], [0.0, 2.4, 18.19], [-7.19, 4.8, 18.19], [-7.19, 7.19, 18.19], [-9.59, 4.8, 20.35], [-7.19, 7.19, 20.98], [-9.59, 4.8, 23.37], [-7.19, 7.19, 24.01], [-7.17, 4.79, 26.03], [0.04, 2.41, 26.17], [-9.58, 4.81, 26.07], [-7.19, 7.2, 28.13], [-5.28, 9.56, 28.95], [0.0, 4.81, 7.45], [2.39, 7.19, 8.02], [2.4, 4.8, 10.16], [-0.0, 7.19, 10.17], [-0.0, 4.79, 10.04], [2.4, 7.19, 12.37], [0.0, 4.8, 13.01], [2.4, 7.19, 15.4], [4.8, 9.59, 16.04], [0.0, 7.19, 18.19], [-7.19, 9.59, 18.19], [2.4, 7.19, 18.19], [0.0, 4.8, 20.35], [2.4, 7.19, 20.98], [0.0, 4.8, 23.37], [2.4, 7.19, 24.01], [2.38, 4.8, 26.03], [0.03, 7.19, 26.12], [-0.03, 4.8, 25.99], [2.33, 7.08, 28.15], [-9.07, 4.84, 29.0], [0.0, 9.6, 7.45], [-2.4, 2.39, 8.02], [2.4, 9.59, 10.16], [-0.0, 11.99, 10.17], [-0.0, 9.59, 10.04], [-2.4, 2.4, 12.37], [0.0, 9.59, 13.01], [-2.4, 2.4, 15.4], [0.0, 4.8, 16.04], [-4.8, 2.4, 18.19], [2.4, 9.59, 18.19], [-2.4, 2.4, 18.19], [0.0, 9.59, 20.35], [-2.4, 2.4, 20.98], [0.0, 9.59, 23.37], [-2.4, 2.4, 24.01], [2.43, 9.53, 26.25], [-0.03, 11.99, 26.13], [0.0, 9.59, 26.33], [-2.35, 2.46, 28.49], [0.17, 4.95, 29.12], [-5.4, 7.75, 42.97], [-3.61, 8.35, 41.95], [-4.8, 5.95, 41.95], [-3.01, 6.55, 40.72], [-5.4, 7.75, 38.62], [1.77, 4.13, 36.42], [-4.8, 5.95, 35.17], [-3.58, 8.33, 35.2], [-5.44, 7.79, 34.06], [1.97, 4.08, 31.78], [-3.01, 12.54, 42.97], [-6.0, 3.55, 41.95], [-2.41, 10.74, 41.95], [-0.61, 11.34, 40.72], [-3.01, 12.54, 38.62], [4.17, 8.97, 36.43], [-2.39, 10.75, 35.3], [-6.0, 3.56, 35.27], [-3.03, 12.55, 34.12], [4.0, 8.83, 31.84], [-4.2, 4.15, 42.97], [-2.41, 4.75, 41.95], [-3.6, 2.35, 41.95], [-1.81, 2.95, 40.72], [-4.21, 4.15, 38.62], [-6.58, 5.36, 36.42], [-3.61, 2.36, 35.16], [-2.4, 4.75, 35.0], [-4.31, 4.12, 33.99], [-6.76, 5.43, 31.79], [-0.61, 5.35, 42.97], [1.19, 5.95, 41.95], [-0.01, 3.55, 41.95], [1.79, 4.15, 40.72], [-0.61, 5.35, 38.62], [-2.99, 6.51, 36.31], [-0.01, 3.55, 35.16], [1.19, 5.94, 35.27], [-0.5, 5.38, 33.99], [-2.67, 7.01, 31.17], [-1.81, 8.95, 42.97], [-0.01, 9.54, 41.95], [-1.21, 7.15, 41.95], [0.59, 7.75, 40.72], [-1.81, 8.94, 38.62], [-4.19, 10.12, 36.43], [-1.2, 7.13, 35.16], [-0.01, 9.55, 35.29], [-1.78, 9.01, 34.07], [-4.02, 10.25, 31.85], [1.79, 10.14, 42.97], [-1.21, 1.15, 41.95], [2.39, 8.35, 41.95], [4.19, 8.95, 40.72], [1.79, 10.14, 38.62], [-0.58, 11.36, 36.43], [2.37, 8.34, 35.3], [-1.22, 1.17, 35.19], [1.76, 10.08, 34.07], [-0.68, 11.46, 31.75], [0.59, 1.75, 42.97], [-7.2, 7.15, 41.95], [-8.4, 4.75, 41.95], [-6.61, 5.35, 40.72], [0.59, 1.75, 38.62], [-1.82, 2.99, 36.31], [-8.4, 4.76, 35.3], [-7.2, 7.15, 35.27], [0.63, 1.71, 34.06], [-2.13, 2.54, 31.18], [2.99, 6.55, 42.97], [-4.81, 11.94, 41.95], [-6.0, 9.54, 41.95], [-4.21, 10.14, 40.72], [2.99, 6.55, 38.62], [0.57, 7.73, 36.43], [-6.0, 9.53, 35.3], [-4.8, 11.94, 35.32], [3.01, 6.54, 34.13], [0.67, 7.64, 31.76]], "largest_force_eV_per_A": 0.042}, "run_times": ["structure search with the learned potential PET-MAD and D3 (185 atoms): 244 s on 16 vCPUs (AMD EPYC).", "r²SCAN+rVV10 potentials and edges of a bulk crystal in our DFT code (7 atoms): 6 s on 16 vCPUs (AMD EPYC).", "HSE06 band edges of a bulk crystal in our DFT code (7 atoms): 9 s on 16 vCPUs (AMD EPYC).", "r²SCAN+rVV10 relaxation of a slab in our DFT code, 7 runs (80 to 185 atoms): 496 to 10,513 s each on 16 vCPUs (Intel Xeon).", "r²SCAN+rVV10 single point of a slab in our DFT code, 2 runs (185 atoms): 1,676 to 3,562 s each on 60 vCPUs (AMD EPYC, Intel Xeon).", "r²SCAN+rVV10 relaxation of a slab in our DFT code (105 atoms): 191 s on 16 vCPUs (Intel Xeon).", "r²SCAN+rVV10 single point of a slab in our DFT code (105 atoms): 630 s on 16 vCPUs (Intel Xeon).", "r²SCAN+rVV10 single point of a slab in our DFT code, 2 runs (80 atoms): 480 to 515 s each on 16 vCPUs (AMD EPYC, Intel Xeon)."]}